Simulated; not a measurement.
{"formula": "La3AuGe2", "space_group": "Pnma", "property": "Bader charges", "method": {"name": "r²SCAN, with Bader's analysis of the density", "program": "our DFT code", "known_error": "In our tests on over 100 crystals, our DFT code's and VASP's mean charges of an element differed by 0.01 e in the median, and by about 0.3 e at most, in perchlorates, where our DFT code's match a calculation with all the electrons."}, "notes": ["Sites are numbered by element in the order of the structure's list, and are given only where an element's atoms differ by 0.05 e or more.", "A Bader charge is not an oxidation state: in a salt it's usually smaller, and in an alloy it also counts how the atoms share the space.", "Our own script averages the atoms' charges, and gives any maximum of the density on a bond between two like atoms of a non-metal or metalloid to those atoms.", "Electrons between the atoms, as in an electride, count as an atom's unless the density has a maximum there.", "The values leave out spin–orbit coupling.", "The remaining notes are on the crystal's structure and ground state.", "r²SCAN can give a metal moments that are too large, or that the real one lacks, and can choose the wrong order."], "structure": {"cell": {"a": 12.323, "b": 4.462, "c": 12.225}, "sites": [["La", "4c", 0.0544, 0.25, 0.125], ["La", "4c", 0.2056, 0.25, 0.8097], ["La", "4c", 0.3749, 0.25, 0.0617], ["Au", "4c", 0.1295, 0.25, 0.3722], ["Ge", "4c", 0.311, 0.25, 0.5017], ["Ge", "4c", 0.4809, 0.25, 0.8161]], "relaxed_in": "r²SCAN", "starting_structure": "a guess, made by putting other elements into a known structure and scaling its cell"}, "values": {"mean_charges_e": {"La": 1.34, "Au": -1.23, "Ge": -1.39}, "charges_of_unlike_sites_e": {"La1": 1.35, "La2": 1.3, "La3": 1.37, "Ge1": -1.59, "Ge2": -1.19}, "mean_basin_volumes_Å3": {"La": 26.0, "Au": 27.1, "Ge": 31.4}}, "ground_state": {"method": "r²SCAN", "program": "our DFT code", "energy_above_hull_meV_per_atom": 63, "magnetic_order": "ferromagnetic"}, "run_times": {"this_property": ["Our DFT code, r²SCAN single point with Bader charges (24 atoms, 126 k-points, spin-polarised): 3.8 min on 16 vCPUs (Intel Xeon)."]}}